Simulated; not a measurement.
{"material": "Immm K₂PtS₂(001) on P-1 CaGe₂O₅(10-1)", "family": "junctions of semiconductors and insulators", "design": {"substrate": "CaGe2O5", "film": "K2PtS2", "fit": 1}, "method": "One abrupt interface between two stoichiometric slabs in vacuum, at 0 K, with the film strained to the substrate. Indices are on the axes of each space group's standard setting. Each crystal was relaxed beforehand in r²SCAN+rVV10 in VASP. The learned potential PET-MAD ranked its faces and endings, and with D3 chose the arrangement, and but for magnetic metals and some other magnets set the film's thinning and inner displacements and each slab's far face, which DFT holds as they are. r²SCAN+rVV10 in our DFT code (PAW, 480 eV, dipole correction) relaxed up to 6 Å on each side of the interface, and the same atoms of each slab alone, for up to three pairs of endings. The values are those of the pair with the highest work of separation less the cost of its two cuts, which is the potential's less what the bare slabs gain in DFT. Band edges are those of the unstrained bulk crystals in HSE06, plus any spin–orbit shift from r²SCAN in VASP, lined up by the atoms' potentials in each slab's middle, and followed to the interface along any field there.", "check_against_measurements": {"summary": "The valence offsets were compared with published measurements on 103 pairs, whatever face was measured, and the conduction offsets on 40, many of them derived from measured gaps. They were 0.91 and 0.93 eV off (root mean square). Half of the valence offsets were within 0.38 eV, but 19 missed by over 1 eV, and the worst by 3.9 eV. Sorted afterwards, those with a face that is said to be made neutral by a partly filled plane, or with a warning of a field, did no better than predicting no change, and those with a gap of over 6 eV were about 1.2 eV off. The work and the dipole are unchecked. About a fifth of the library was added after this comparison: most of its magnets, ordered alloys and semimetals, every crystal of over 24 atoms, and those with Pr, Nd or a noble gas.", "properties": {"valence offset": {"bar": "missed, with a mean error in a change of 0.92 eV, against a bar of 0.35 and 1.76 for predicting no change", "least_change_taken_as_resolved": "0.95 eV"}, "conduction offset": {"bar": "missed, with a mean error in a change of 0.70 eV, against a bar of 0.35 and 1.42 for predicting no change", "least_change_taken_as_resolved": "0.95 eV"}}}, "known_limit": "Our DFT code often warns that a k-mesh, which is shifted off Γ, lacks the crystal's symmetry. For 107 bulk crystals with that warning, the HSE06 gaps were within 0.1 eV of VASP's. Its effect on the slabs is untested.", "warnings": ["Nothing tests how far the two crystals would react in time, or whether this interface could be grown. Other faces, endings or oxygen contents can give very different values."], "caution": "Some of these results are doubtful; see the notes after them.", "substrate": {"formula": "CaGe2O5", "space_group": "P-1", "lattice_lengths_A": [5.413, 5.526, 6.858], "face": "(10-1)", "cells_in_the_ending": 1, "outer_planes_before_relaxing": "O₂, Ca at 0.4 Å, Ge at 0.9 Å, Ca at 1.4 Å", "on_the_relaxed_bare_face": "each element's outermost atom lies at a depth of 0.0 Å for O, 0.4 Å for Ca and 1.1 Å for Ge", "hse06_gap_eV": 4.67, "r2scan_rvv10_gap_without_spin_orbit_coupling_eV": 3.48, "spin_orbit_coupling_included": true, "bare_ionisation_energy_eV": 7.0, "bare_electron_affinity_eV": 2.33}, "film": {"formula": "K2PtS2", "space_group": "Immm", "lattice_lengths_A": [3.61, 7.057, 9.307], "face": "(001)", "cells_in_the_ending": 1, "outer_planes_before_relaxing": "K, PtS₂ at 1.8 Å", "on_the_relaxed_bare_face": "each element's outermost atom lies at a depth of 0.0 Å for K, 1.5 Å for Pt and 1.5 Å for S", "note": "The lattice lengths are the unstrained crystal's, and the bare levels the strained film's.", "hse06_gap_eV": 2.4, "r2scan_rvv10_gap_without_spin_orbit_coupling_eV": 1.49, "spin_orbit_coupling_included": true, "bare_ionisation_energy_eV": 2.75, "bare_electron_affinity_eV": 0.35}, "fit": "3 cells of K₂PtS₂(001) on 2 of CaGe₂O₅(10-1), with [110] along [101], in 78.1 Å² and 203 atoms; the film is strained by +3.7% and −1.4% in the plane and −0.2% along its normal", "values": {"valence_offset_eV": 2.52, "conduction_offset_eV": 0.25, "work_of_separation_J_per_m2": 0.94, "shortest_distance_across_A": 2.43, "interface_dipole_eV": -1.73, "alignment": "staggered (type II), with the lower conduction edge in CaGe₂O₅ and the higher valence edge in K₂PtS₂"}, "standard_errors": {}, "definitions": {"valence_offset_eV": "The film's valence edge less the substrate's.", "conduction_offset_eV": "The film's conduction edge less the substrate's.", "work_of_separation_J_per_m2": "The energy to part the interface into two relaxed slabs, with the film still strained.", "shortest_distance_across_A": "The shortest distance between an atom of the substrate and one of the film.", "interface_dipole_eV": "How far joining raises the film's levels against the substrate's, from where a common vacuum level puts them."}, "search": ["the learned potential PET-MAD, with D3's dispersion, relaxed 32 placings of 2 pairs of endings, and has a work of separation of 1.03 J/m² for this one", "CaGe₂O₅ ends, before relaxing and in one cell of its face, in O₂, Ca at 0.4 Å, Ge at 0.9 Å, Ca at 1.4 Å", "K₂PtS₂ ends, before relaxing and in one cell of its face, in K, PtS₂ at 1.8 Å"], "other_endings": ["in the same DFT with CaGe₂O₅ ending in O₃, Ge at 0.7 Å, Ge at 1.0 Å, Ge at 1.3 Å, which ranks 0.22 J/m² behind: valence offset +1.32 eV, conduction offset −0.95 eV, dipole −5.01 eV and work of separation 0.72 J/m², with a bare ionisation energy of 9.07 eV for CaGe₂O₅ and K–O nearest across (its joined cell's furthest atom, of O, moved 1.39 Å; less sure, for a field in a slab, next to no gap in the joined cell and a rearranged joined cell)"], "bonding": "shortest distance across 2.43 Å (K–O, the film's atom first); contacts within 1.17 times their covalent radii and 0.7 Å of both atoms' shortest: K–O 6.4 per nm² at 2.43–3.10 Å, S–Ca 2.6 per nm² at 3.04–3.07 Å, Pt–Ca 2.6 per nm² at 3.09–3.16 Å", "structure": {"cell_A": [[-3.35, 7.068, 0.0], [-7.701, -7.068, 0.0], [0.0, 0.0, 56.0]], "symbols": "O O O Ge Ge Ge O O O O O Ca Ge Ca O O O O O Ge Ge Ge O O O O O Ca Ge Ca O O O O O Ge Ge Ge O O O O O Ca Ge Ca O O O O O Ge Ge Ge O O O O O Ca Ge Ca O O O O O Ge Ge Ge O O O O O Ca Ge Ca O O O O O Ge Ge Ge O O O O O Ca Ge Ca O O O O O Ge Ge Ge O O O O O Ca Ge Ca O O O O O Ge Ge Ge O O O O O Ca Ge Ca O O K Pt S S K K Pt S S K K Pt S S K K Pt S S K K Pt S S K K Pt S S K K Pt S S K K Pt S S K K Pt S S K K Pt S S K K Pt S S K K Pt S S K K Pt S S K K Pt S S K K Pt S S K", "substrate_atoms": 128, "positions_from_the_learned_potential_A": [[-6.93, -1.49, 7.29], [-2.62, 1.13, 7.45], [-9.82, -1.22, 7.41], [-8.28, -0.58, 7.93], [-3.42, 5.04, 8.29], [-1.44, 2.23, 8.26], [-7.66, -4.02, 8.14], [-0.8, 1.01, 9.42], [-2.72, 3.45, 8.82], [-8.5, -0.57, 9.7], [-6.02, -1.58, 9.94], [-4.27, 1.93, 9.95], [-6.96, -0.1, 10.71], [-9.71, -1.93, 11.23], [-2.43, 1.23, 11.48], [-5.27, 0.24, 11.55], [-3.53, 3.44, 11.95], [-7.54, -1.27, 12.15], [-8.55, -3.82, 12.08], [-7.15, -2.92, 12.63], [-2.29, 2.27, 12.95], [-5.13, 0.4, 13.27], [-3.73, 1.3, 13.79], [-10.28, -1.25, 13.81], [-1.04, 1.14, 13.93], [-7.01, -2.79, 14.38], [-2.24, 3.32, 14.45], [-8.07, -0.54, 14.76], [-3.17, 4.64, 15.27], [-8.15, -4.31, 15.77], [-6.28, -1.1, 16.08], [-9.21, -2.06, 16.15], [-1.95, 1.08, 16.6], [-3.76, 3.47, 16.73], [-4.79, 0.92, 16.74], [-3.39, 1.82, 17.26], [-6.23, -0.05, 17.58], [-9.07, -1.92, 17.9], [-7.67, -1.02, 18.42], [-8.7, -3.57, 18.43], [-2.81, 5.89, 18.56], [-3.25, 1.96, 19.0], [-0.65, 0.99, 19.07], [-6.48, -2.86, 19.39], [-1.6, 2.32, 19.88], [-4.42, 0.42, 20.38], [-2.56, 3.55, 20.81], [-7.65, -4.31, 20.75], [-3.71, 5.72, 21.23], [-2.19, 1.03, 21.32], [-8.8, -1.48, 21.36], [-7.35, -0.62, 21.83], [-2.47, 4.66, 22.31], [-7.49, -4.17, 22.48], [-3.87, 3.64, 23.13], [-5.06, 1.18, 22.77], [-8.93, -3.56, 23.25], [-7.17, -0.54, 23.54], [-10.09, -1.36, 23.86], [-2.6, 1.68, 23.67], [-5.4, 0.22, 24.3], [-8.14, -0.88, 25.58], [-1.11, 0.85, 25.36], [-3.98, 0.82, 25.21], [-4.76, 5.58, 7.29], [-8.14, 1.13, 7.45], [-4.29, -1.22, 7.41], [-2.76, -0.58, 7.93], [-5.59, -2.03, 8.29], [-6.96, 2.23, 8.26], [-5.49, 3.05, 8.14], [-6.33, 1.01, 9.42], [-4.9, -3.62, 8.82], [-2.98, -0.57, 9.7], [-3.84, 5.49, 9.94], [-6.45, -5.14, 9.95], [-1.44, -0.1, 10.71], [-4.19, -1.93, 11.23], [-7.96, 1.23, 11.48], [-7.44, -6.82, 11.55], [-5.7, -3.63, 11.95], [-2.01, -1.27, 12.15], [-6.37, 3.25, 12.08], [-4.97, 4.15, 12.63], [-7.81, 2.27, 12.95], [-7.31, -6.67, 13.27], [-9.25, 1.3, 13.79], [-4.76, -1.25, 13.81], [-6.57, 1.14, 13.93], [-4.83, 4.28, 14.38], [-4.41, -3.75, 14.45], [-2.54, -0.54, 14.76], [-5.35, -2.42, 15.27], [-5.98, 2.76, 15.77], [-4.1, 5.97, 16.08], [-3.68, -2.06, 16.15], [-7.47, 1.08, 16.6], [-5.94, -3.6, 16.73], [-6.97, -6.15, 16.74], [-8.91, 1.82, 17.26], [-0.7, -0.05, 17.58], [-3.55, -1.92, 17.9], [-2.14, -1.02, 18.42], [-6.52, 3.5, 18.43], [-4.98, -1.18, 18.56], [-8.77, 1.96, 19.0], [-6.18, 0.99, 19.07], [-4.31, 4.21, 19.39], [-7.13, 2.32, 19.88], [-9.95, 0.41, 20.39], [-4.74, -3.52, 20.81], [-5.48, 2.77, 20.74], [-5.89, -1.34, 21.23], [-7.72, 1.03, 21.31], [-3.28, -1.47, 21.35], [-1.83, -0.62, 21.84], [-4.64, -2.4, 22.3], [-5.31, 2.91, 22.47], [-6.05, -3.42, 23.13], [-7.23, -5.9, 22.8], [-6.75, 3.52, 23.24], [-1.66, -0.56, 23.54], [-4.58, -1.34, 23.86], [-8.14, 1.69, 23.64], [-7.56, -6.88, 24.34], [-2.71, -0.9, 25.57], [-6.64, 0.95, 25.34], [-9.48, 0.8, 25.21], [-1.57, 2.63, 48.71], [-1.75, -0.91, 47.21], [-3.57, 0.6, 47.21], [-3.27, 4.64, 47.21], [-1.58, 2.62, 45.32], [-3.58, -0.92, 44.33], [-3.42, 2.62, 42.51], [-9.26, -2.93, 42.51], [-1.59, 1.1, 42.51], [-3.58, -0.92, 40.73], [-1.58, 2.62, 39.65], [-1.74, -0.92, 37.87], [-3.57, 0.6, 37.87], [-3.27, 4.63, 37.87], [-1.58, 2.62, 36.08], [-3.58, -0.92, 35.01], [-3.42, 2.62, 33.22], [-9.26, -2.93, 33.22], [-1.59, 1.1, 33.22], [-3.6, -0.93, 31.44], [-1.6, 2.66, 30.39], [-1.66, -0.85, 28.56], [-7.5, -6.45, 28.86], [-7.21, -2.33, 28.17], [-1.49, 2.52, 27.08], [-5.25, 2.63, 48.71], [-5.43, -0.91, 47.21], [-7.25, 0.6, 47.21], [-3.61, -2.42, 47.21], [-5.27, 2.62, 45.32], [-7.27, -0.92, 44.33], [-7.1, 2.62, 42.51], [-5.24, 4.14, 42.51], [-5.28, 1.1, 42.51], [-7.27, -0.92, 40.73], [-5.26, 2.62, 39.65], [-5.43, -0.92, 37.87], [-7.25, 0.6, 37.87], [-3.6, -2.44, 37.87], [-5.26, 2.62, 36.08], [-7.27, -0.92, 35.01], [-7.1, 2.62, 33.22], [-5.24, 4.14, 33.22], [-5.28, 1.1, 33.22], [-7.26, -0.92, 31.45], [-5.26, 2.71, 30.31], [-5.35, -0.86, 28.49], [-3.5, 0.62, 28.8], [-3.2, 4.72, 28.39], [-5.15, 2.37, 26.87], [-5.59, -4.44, 48.71], [-9.11, -0.91, 47.21], [-7.59, -6.47, 47.21], [-7.29, -2.42, 47.21], [-5.6, -4.45, 45.32], [-3.25, 6.15, 44.33], [-7.44, -4.45, 42.51], [-5.58, -2.93, 42.51], [-8.96, 1.1, 42.51], [-3.25, 6.15, 40.73], [-5.59, -4.45, 39.65], [-9.11, -0.92, 37.87], [-7.58, -6.47, 37.87], [-7.29, -2.44, 37.87], [-5.59, -4.45, 36.08], [-3.25, 6.15, 35.01], [-7.44, -4.45, 33.22], [-5.58, -2.93, 33.22], [-8.96, 1.1, 33.22], [-3.25, 6.12, 31.48], [-5.6, -4.37, 30.32], [-9.05, -0.87, 28.56], [-7.18, 0.62, 28.81], [-3.5, -2.33, 28.16], [-5.45, -4.53, 26.88]], "relaxed_positions_A": [[-6.93, -1.49, 7.29], [-2.62, 1.13, 7.45], [-9.82, -1.22, 7.41], [-8.28, -0.58, 7.93], [-3.42, 5.04, 8.29], [-1.44, 2.23, 8.26], [-7.66, -4.02, 8.14], [-0.8, 1.01, 9.42], [-2.72, 3.45, 8.82], [-8.5, -0.57, 9.7], [-6.02, -1.58, 9.94], [-4.27, 1.93, 9.95], [-6.96, -0.1, 10.71], [-9.71, -1.93, 11.23], [-2.43, 1.23, 11.48], [-5.27, 0.24, 11.55], [-3.53, 3.44, 11.95], [-7.54, -1.27, 12.15], [-8.55, -3.82, 12.08], [-7.15, -2.92, 12.63], [-2.29, 2.27, 12.95], [-5.13, 0.4, 13.27], [-3.73, 1.3, 13.79], [-10.28, -1.25, 13.81], [-1.04, 1.14, 13.93], [-7.01, -2.79, 14.38], [-2.24, 3.32, 14.45], [-8.07, -0.54, 14.76], [-3.17, 4.64, 15.27], [-8.15, -4.31, 15.77], [-6.28, -1.1, 16.08], [-9.21, -2.06, 16.15], [-1.95, 1.08, 16.6], [-3.76, 3.47, 16.73], [-4.79, 0.92, 16.74], [-3.39, 1.82, 17.26], [-6.23, -0.05, 17.58], [-9.07, -1.92, 17.9], [-7.67, -1.02, 18.42], [-8.7, -3.57, 18.43], [-2.81, 5.89, 18.56], [-3.25, 1.96, 19.0], [-0.65, 0.99, 19.07], [-6.48, -2.86, 19.39], [-1.6, 2.32, 19.89], [-4.43, 0.42, 20.4], [-2.56, 3.56, 20.8], [-7.65, -4.3, 20.75], [-3.72, 5.72, 21.23], [-2.18, 1.03, 21.31], [-8.81, -1.47, 21.36], [-7.36, -0.63, 21.84], [-2.47, 4.66, 22.3], [-7.48, -4.16, 22.48], [-3.86, 3.63, 23.12], [-5.06, 1.18, 22.76], [-8.93, -3.56, 23.24], [-7.18, -0.53, 23.55], [-10.1, -1.35, 23.84], [-2.59, 1.68, 23.68], [-5.39, 0.23, 24.31], [-8.11, -0.86, 25.63], [-1.09, 0.85, 25.36], [-3.97, 0.83, 25.21], [-4.76, 5.58, 7.29], [-8.14, 1.13, 7.45], [-4.29, -1.22, 7.41], [-2.76, -0.58, 7.93], [-5.59, -2.03, 8.29], [-6.96, 2.23, 8.26], [-5.49, 3.05, 8.14], [-6.33, 1.01, 9.42], [-4.9, -3.62, 8.82], [-2.98, -0.57, 9.7], [-3.84, 5.49, 9.94], [-6.45, -5.14, 9.95], [-1.44, -0.1, 10.71], [-4.19, -1.93, 11.23], [-7.96, 1.23, 11.48], [-7.44, -6.82, 11.55], [-5.7, -3.63, 11.95], [-2.01, -1.27, 12.15], [-6.37, 3.25, 12.08], [-4.97, 4.15, 12.63], [-7.81, 2.27, 12.95], [-7.31, -6.67, 13.27], [-9.25, 1.3, 13.79], [-4.76, -1.25, 13.81], [-6.57, 1.14, 13.93], [-4.83, 4.28, 14.38], [-4.41, -3.75, 14.45], [-2.54, -0.54, 14.76], [-5.35, -2.42, 15.27], [-5.98, 2.76, 15.77], [-4.1, 5.97, 16.08], [-3.68, -2.06, 16.15], [-7.47, 1.08, 16.6], [-5.94, -3.6, 16.73], [-6.97, -6.15, 16.74], [-8.91, 1.82, 17.26], [-0.7, -0.05, 17.58], [-3.55, -1.92, 17.9], [-2.14, -1.02, 18.42], [-6.52, 3.5, 18.43], [-4.98, -1.18, 18.56], [-8.77, 1.96, 19.0], [-6.18, 0.99, 19.07], [-4.31, 4.21, 19.39], [-7.13, 2.32, 19.89], [-9.96, 0.42, 20.4], [-4.74, -3.51, 20.8], [-5.48, 2.77, 20.74], [-5.9, -1.35, 21.23], [-7.71, 1.03, 21.31], [-3.29, -1.46, 21.34], [-1.84, -0.63, 21.84], [-4.64, -2.4, 22.3], [-5.31, 2.92, 22.47], [-6.04, -3.43, 23.12], [-7.23, -5.9, 22.8], [-6.75, 3.52, 23.24], [-1.69, -0.56, 23.54], [-4.59, -1.33, 23.85], [-8.13, 1.69, 23.65], [-7.54, -6.88, 24.34], [-2.71, -0.89, 25.6], [-6.63, 0.96, 25.34], [-9.46, 0.79, 25.21], [-1.55, 2.65, 48.72], [-1.72, -0.89, 47.23], [-3.55, 0.62, 47.23], [-3.25, 4.66, 47.22], [-1.56, 2.64, 45.34], [-3.56, -0.9, 44.34], [-3.4, 2.64, 42.53], [-9.24, -2.91, 42.53], [-1.57, 1.12, 42.53], [-3.56, -0.9, 40.74], [-1.56, 2.64, 39.67], [-1.72, -0.9, 37.88], [-3.55, 0.62, 37.88], [-3.25, 4.65, 37.88], [-1.56, 2.64, 36.1], [-3.56, -0.9, 35.02], [-3.4, 2.64, 33.24], [-9.24, -2.91, 33.24], [-1.57, 1.12, 33.24], [-3.59, -0.93, 31.44], [-1.59, 2.66, 30.42], [-1.64, -0.87, 28.58], [-7.49, -6.47, 28.91], [-7.2, -2.35, 28.15], [-1.47, 2.48, 27.12], [-5.23, 2.65, 48.72], [-5.41, -0.89, 47.23], [-7.23, 0.62, 47.23], [-3.58, -2.4, 47.22], [-5.25, 2.64, 45.34], [-7.25, -0.9, 44.34], [-7.08, 2.64, 42.53], [-5.22, 4.16, 42.53], [-5.26, 1.12, 42.53], [-7.25, -0.9, 40.74], [-5.24, 2.64, 39.67], [-5.41, -0.9, 37.88], [-7.23, 0.62, 37.88], [-3.58, -2.42, 37.88], [-5.24, 2.64, 36.1], [-7.25, -0.9, 35.02], [-7.08, 2.64, 33.24], [-5.22, 4.16, 33.24], [-5.26, 1.12, 33.24], [-7.25, -0.92, 31.45], [-5.25, 2.71, 30.34], [-5.34, -0.88, 28.47], [-3.49, 0.61, 28.8], [-3.19, 4.69, 28.41], [-5.15, 2.35, 26.9], [-5.57, -4.42, 48.72], [-9.09, -0.89, 47.23], [-7.57, -6.45, 47.23], [-7.27, -2.4, 47.22], [-5.58, -4.43, 45.34], [-3.23, 6.17, 44.34], [-7.42, -4.43, 42.53], [-5.56, -2.91, 42.53], [-8.94, 1.12, 42.53], [-3.23, 6.17, 40.74], [-5.57, -4.43, 39.67], [-9.09, -0.9, 37.88], [-7.56, -6.45, 37.88], [-7.27, -2.42, 37.88], [-5.57, -4.43, 36.1], [-3.23, 6.17, 35.02], [-7.42, -4.43, 33.24], [-5.56, -2.91, 33.24], [-8.94, 1.12, 33.24], [-3.25, 6.11, 31.51], [-5.59, -4.38, 30.37], [-9.04, -0.89, 28.58], [-7.17, 0.6, 28.81], [-3.49, -2.34, 28.16], [-5.44, -4.57, 26.94]], "largest_force_eV_per_A": 0.023}, "notes_on_the_results": {"warnings": ["The joined cell has rearranged, moving an atom of Ca in CaGe₂O₅ by 1.2 Å, and another search could end elsewhere."]}, "run_times": ["structure search with the learned potential PET-MAD and D3 (203 atoms): 590 s on 16 vCPUs (Intel Xeon).", "r²SCAN+rVV10 potentials and edges of a bulk crystal in our DFT code, 2 runs (5 to 16 atoms): 7 to 10 s each on 16 vCPUs (AMD EPYC, Intel Xeon).", "HSE06 band edges of a bulk crystal in our DFT code, 2 runs (5 to 16 atoms): 16 s each on 16 vCPUs (AMD EPYC, Intel Xeon).", "r²SCAN+rVV10 relaxation of a slab in our DFT code, 5 runs (75 to 203 atoms): 43 to 850 s each on 16 vCPUs (AMD EPYC).", "r²SCAN+rVV10 single point of a slab in our DFT code, 5 runs (75 to 203 atoms): 58 to 409 s each on 16 vCPUs (AMD EPYC, Intel Xeon)."]}